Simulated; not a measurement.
{"film": "amorphous InGaZnO₄ (cooled at 3 K/ps)", "defect": "one added Cl", "series": "Added Cl atoms in amorphous InGaZnO₄ (cooled at 3 K/ps), from site to site", "method": "Plane-wave PAW DFT in our DFT code, at the one k-point (¼, ¼, ¼) and at the film's own fixed lattice. r²SCAN found the structures, with the middle of a smooth cutoff at 330 eV in the searches and then at 540 eV. HSE06, DD-PBE0 and HISS are single points at those structures, at 510 eV. DD-PBE0 has 1/ε∞ = 0.275 of exact exchange, by the film's calculated ε∞, and HISS is a double range-separated hybrid. An even number of electrons was relaxed without spin, and then tested for a lower magnetic state in r²SCAN, but not in the hybrids. \"HSE06, relaxed\" is no single point, but has each structure converged again in HSE06. At each charge DFT relaxed starting structures about the site. Where a first round of those gave a form of the wanted sort, with an even number of electrons, a learned potential proposed more. The lowest form of that sort was taken, which needn't be the lowest in the cell. Where hops were searched, it then settled, step by step, into any lower minimum that it reaches with its charge kept, either over less than 0.2 eV or, if that minimum is no hop away, by a way no higher than its lowest hop. The film wasn't annealed about it. Only the ion Cl⁻ was searched, between the film's atoms or in the place of an O that it pushes out. The first starts lay within about 3.5 Å of the chosen O, and were followed wherever they relaxed to. A hop moves the defect by over 1.5 Å, or changes which anions are bonded to each other. It keeps its charge all the way, and in r²SCAN has a barrier back of at least 0.15 eV. Ways on which the charge leaves for a band weren't aimed at, and don't count. A move of under 2.5 Å counts only if the ion both loses a metal and gains one. Changing places with an O was hardly searched. A hop may only cross the void that it's in, and leaving that can take several times as much, so the lowest doesn't show how mobile it is. A hop's barrier is r²SCAN's highest saddle over the start, with no zero-point energy or correction for images. Where it has several, those within 0.1 eV of that one were tested too, and some lower ones, as where its prefactor is large. Its rate adds the waiting time over any of them that lengthens the wait by a quarter or more in some method. An untested one may still be the slowest. A rate is along that one way, and counts no time in any minimum but the start. A hop's end may fall further. A single hop may be undone, so these aren't the activation energies of diffusion. Climbing-image nudged elastic bands (NEBs) ran towards the likeliest neighbouring minima. A saddle was sought at each hump, and any that converged was relaxed down both sides, until saddles, or NEBs with no hump, joined the two ends, or a few rounds had run. The lowest hops found are given, with each sort of end in turn. Rates are from harmonic transition-state theory with quantum modes and no thermal expansion, times Skodje and Truhlar's tunnelling factor for a parabolic barrier. A prefactor is one saddle's rate divided by exp(−barrier/kT), so it includes the zero-point energy, which the barrier leaves out. Every method's rate has r²SCAN's prefactor, in which any other mode within 15 cm⁻¹ of zero counts as 15. The modes are the whole cell's, at the lower cutoff. Structures and charges are r²SCAN's. A way that was still unjoined after a few rounds of NEBs was dropped, unless those put it under every joined hop, in which case more were run. In, Ga and Zn count as bonded to O, F or N within 2.65, 2.35 and 2.5 Å, and to Cl within 0.35 more. Two anions are bonded within 2.1 Å, or 2.3 with Cl. A metal's count of O leaves out an added O₂. Its bond to O is broken or made if it passes that length by 0.15 Å on both sides.", "film's_making": "The film is modelled by 8 cubic, periodic and stoichiometric cells of 168 atoms, with no surface and no hydrogen of their own. A learned potential cooled each from a melt, at 3 K/ps from 1,900 to 700 K, at no pressure. r²SCAN relaxed the cells to zero pressure, though a cube keeps a shear stress of about 1 GPa, and aged them: it put a vacancy (neutral, and +2) or a proton at each O, or a hydride beside each metal atom, relaxed, undid that and relaxed again, and kept any form that was over 0.04 eV lower with no O–O or metal–metal bond. A wider search can still find lower ones. A sputtered or ALD film isn't made so, and its structure may differ.", "known_errors": "At 14 sites of seven such defects in two compositions, r²SCAN's search was repeated with about twice the starts and paths. Two, of F and Cl in an O's place, found lower starts and hadn't ended. Of the others' 14 lowest barriers, eight stayed within 0.05 eV, and six fell, by 3 to 23%, so a lower hop is often missed. Converged again in cells four times as large, in r²SCAN at the lower cutoff, 13 barriers moved by 0.06 eV (root mean square; 4% of their mean), and one of them by about 20%. Another, which moves 26 atoms, didn't converge there. At the same structures, 94 r²SCAN barriers, none of them O₂'s, differed in VASP by 0.05 eV (root mean square; 4% of their mean), and the oxide ion's by 9%. Against the RPA at the same structures, 131 barriers of F, Cl, N₂ and the oxide ion differed by 8% in r²SCAN, 4% in HSE06, 5% in DD-PBE0 and 14% in HISS (root mean squares, over their mean of 1.3 eV). These defects' prefactors weren't tested, and nor was the harmonic approximation.", "lab_check": "We know of no measured barrier or rate that is surely this defect's, so these values are unchecked.", "cell": {"atoms": "In24 Ga24 Zn24 O96", "side_Å": 12.9, "film's_density_g/cm³": 5.88}, "site": "cell 7, site 114, an O that was chosen at random, apart from its cell's others", "charges": [{"charge": "−1", "start": {"it_is": "a chloride ion", "its_anions": [{"atom": "Cl", "its_metals_(and_how_many_O_each_has)": "Ga at 2.43 Å (4 O), In at 2.60 Å (5 O), Zn at 2.71 Å (4 O)", "Bader_charge_e": -0.68}]}, "search": "42 relaxations at neighbouring places, 55 NEBs and 44 saddles, some of which may be the same", "hops": [{"hop": "Cl moves to another place", "its_move_Å": 2.97, "its_metals": {"kept": "Zn", "lost": "InGa", "gained": "GaZn"}, "saddles_on_the_way": 2, "film's_change": {"furthest_move": "Cl by 2.97 Å", "move_over_0.5_Å": "1 Cl, 4 Zn, 7 O, 1 Ga and 1 In", "bonds_broken": "2 In–O, 2 Ga–O and 3 Zn–O", "bonds_made": "3 In–O, 2 Ga–O and 3 Zn–O"}, "saddle": {"its_unstable_mode_moves_most": "Cl", "its_anions": [{"atom": "Cl", "its_metals_(and_how_many_O_each_has)": "Zn at 2.38 Å (4 O), Ga at 2.56 Å (4 O), Zn at 2.69 Å (4 O), In at 2.86 Å (5 O)", "Bader_charge_e": -0.69}], "atoms_within_3.5_Å_of_the_moving_Cl_xyz": "Cl 0.00 0.00 0.00; Zn -0.97 1.32 -1.72; Ga -0.98 1.82 1.50; O -0.01 -2.25 -1.46; Zn 1.18 -0.83 2.27; O 0.29 0.98 2.58; In 1.62 -1.09 -2.09; O -1.18 2.65 -0.18; O 0.31 0.49 -3.04; Zn -1.94 -2.22 -1.17; O 2.94 -0.88 1.32; O 0.77 -2.72 1.80; Zn 1.01 -3.26 0.00; O -2.72 1.21 1.78", "imaginary_wavenumber_cm⁻¹": 75}, "end": {"it_is": "a chloride ion", "its_anions": [{"atom": "Cl", "its_metals_(and_how_many_O_each_has)": "Zn at 2.32 Å (4 O), Zn at 2.51 Å (4 O), Ga at 2.58 Å (4 O)", "Bader_charge_e": -0.68}]}, "end_over_the_start_eV": {"r²SCAN": 0.16, "HSE06": 0.11, "DD-PBE0": 0.1, "HISS": 0.02, "HSE06, relaxed": 0.11}, "barrier_eV": {"r²SCAN": 0.52, "HSE06": 0.45, "DD-PBE0": 0.43, "HISS": 0.33, "HSE06, relaxed": 0.44}, "barrier's_range_across_methods": {"eV": 0.19, "percent_of_their_mean": 43}, "zero-point_change_eV": 0.06, "rates": {"100 °C": {"prefactor_THz": 0.16, "log10_of_the_rate_per_second": {"r²SCAN": 4.3, "HSE06": 5.1, "DD-PBE0": 5.4, "HISS": 6.8, "HSE06, relaxed": 5.2}, "range_in_decades": 2.5}, "250 °C": {"prefactor_THz": 0.22, "log10_of_the_rate_per_second": {"r²SCAN": 6.4, "HSE06": 7.0, "DD-PBE0": 7.2, "HISS": 8.2, "HSE06, relaxed": 7.1}, "range_in_decades": 1.8}, "400 °C": {"prefactor_THz": 0.26, "log10_of_the_rate_per_second": {"r²SCAN": 7.6, "HSE06": 8.0, "DD-PBE0": 8.2, "HISS": 9.0, "HSE06, relaxed": 8.1}, "range_in_decades": 1.4}}, "notes": ["Much of the cell rearranges on the way, so its barrier and prefactor may depend strongly on the cell's size."]}, {"hop": "Cl moves to another place", "its_move_Å": 1.77, "its_metals": {"kept": "Zn", "lost": "InGa", "gained": "GaZn"}, "saddles_on_the_way": 4, "at_the_highest": "a rearrangement on the way", "film's_change": {"furthest_move": "Cl by 1.77 Å", "move_over_0.5_Å": "1 Cl, 5 Zn, 4 O, 1 Ga and 1 In", "bonds_broken": "2 In–O, 2 Ga–O and 5 Zn–O", "bonds_made": "2 In–O, 2 Ga–O and 5 Zn–O"}, "saddle": {"its_unstable_mode_moves_most": "Zn", "its_anions": [{"atom": "Cl", "its_metals_(and_how_many_O_each_has)": "Zn at 2.51 Å (3 O), Ga at 2.60 Å (4 O)", "Bader_charge_e": -0.72}], "moving_O's_metals": "Ga at 1.78 Å (4 O), Zn at 1.92 Å (4 O), Zn at 1.95 Å (5 O)", "atoms_within_3.5_Å_of_the_moving_O_xyz": "O 0.00 0.00 0.00; Ga 0.80 0.34 1.56; Zn 0.77 -0.82 -1.55; Zn -1.45 0.96 -0.88; O -1.20 -0.80 -2.01; O -0.82 0.30 2.61; Zn -2.33 -1.52 -0.52; Cl 2.77 1.01 0.00; O -1.67 2.44 0.53; O 1.46 -2.61 -0.99; O -3.16 0.05 0.24; Zn -2.39 1.10 1.80; O 2.06 -0.65 2.47; O 1.07 2.01 2.42; O 1.18 1.80 -2.66", "imaginary_wavenumber_cm⁻¹": 65}, "end": {"it_is": "a chloride ion", "its_anions": [{"atom": "Cl", "its_metals_(and_how_many_O_each_has)": "Ga at 2.54 Å (4 O), Zn at 2.60 Å (3 O), Zn at 2.75 Å (4 O)", "Bader_charge_e": -0.71}]}, "end_over_the_start_eV": {"r²SCAN": 0.58, "HSE06": 0.53, "DD-PBE0": 0.54, "HISS": 0.55, "HSE06, relaxed": 0.54}, "barrier_eV": {"r²SCAN": 0.74, "HSE06": 0.7, "DD-PBE0": 0.7, "HISS": 0.69, "HSE06, relaxed": 0.69}, "barrier's_range_across_methods": {"eV": 0.05, "percent_of_their_mean": 8}, "zero-point_change_eV": 0.02, "other_saddles_that_slow_it": [{"over_r²SCAN's_highest_eV": {"r²SCAN": -0.08, "HSE06": -0.03, "DD-PBE0": -0.02, "HISS": 0.01}, "imaginary_wavenumber_cm⁻¹": 59, "zero-point_change_eV": 0.02, "prefactor_THz": {"100 °C": 2.5, "250 °C": 2.8, "400 °C": 2.9}}, {"over_r²SCAN's_highest_eV": {"r²SCAN": -0.08, "HSE06": -0.07, "DD-PBE0": -0.07, "HISS": -0.02}, "imaginary_wavenumber_cm⁻¹": 46, "zero-point_change_eV": 0.01, "prefactor_THz": {"100 °C": 2.5, "250 °C": 2.8, "400 °C": 2.9}}], "rates": {"100 °C": {"prefactor_THz": 11.0, "log10_of_the_rate_per_second": {"r²SCAN": 2.8, "HSE06": 3.1, "DD-PBE0": 3.0, "HISS": 2.8, "HSE06, relaxed": 3.2}, "range_in_decades": 0.4}, "250 °C": {"prefactor_THz": 13.0, "log10_of_the_rate_per_second": {"r²SCAN": 5.6, "HSE06": 5.7, "DD-PBE0": 5.7, "HISS": 5.5, "HSE06, relaxed": 5.8}, "range_in_decades": 0.3}, "400 °C": {"prefactor_THz": 14.0, "log10_of_the_rate_per_second": {"r²SCAN": 7.1, "HSE06": 7.2, "DD-PBE0": 7.2, "HISS": 7.0, "HSE06, relaxed": 7.3}, "range_in_decades": 0.2}}, "notes": ["Its rates count the other saddles given too, while the barrier and the prefactor beside them are those of r²SCAN's highest alone. A height over it is from single points at both saddles, as the search left them, with spin tested only at a narrow gap. Relaxed HSE06 takes HSE06's."]}], "barriers_of_the_other_hops_that_were_found,_in_r²SCAN_at_the_lower_cutoff_eV": [1.5, 2.06, 2.08, 2.46, 2.85, 2.96, 3.15], "notes": ["While its hops were searched, it settled 0.17 eV under the first search's lowest form, in r²SCAN, and they start from there."]}], "note_on_the_runs": "A run of rough relaxations has up to four, with the time of all and the steps of the longest.", "run_times": ["rough r²SCAN relaxations of a search, in our DFT code, 12 runs (169 atoms): 164 to 1,334 s each on 4 vCPUs (AMD EPYC, AMD EPYC 9755, Intel Xeon).", "rough r²SCAN bands, with their saddles and descents, in our DFT code, 55 runs (169 atoms): 232 to 12,008 s each on 4 vCPUs (AMD EPYC, AMD EPYC 9755, Intel Xeon).", "r²SCAN saddle search and single point, in our DFT code, 2 runs (169 atoms): 316 to 337 s each on 8 vCPUs (AMD EPYC, Intel Xeon).", "single points in HSE06, DD-PBE0, HISS, with the search for lower states, in our DFT code, 4 runs (169 atoms): 39 to 68 s each on one H100.", "HSE06 saddle search and single point, in our DFT code, 2 runs (169 atoms): 31 to 34 s each on one H100.", "r²SCAN relaxation and single point, in our DFT code, 2 runs (169 atoms): 165 to 477 s each on 8 vCPUs (AMD EPYC, Intel Xeon).", "HSE06 relaxation and single point, in our DFT code, 2 runs (169 atoms): 22 to 23 s each on one H100.", "the whole cell's rough r²SCAN force constants, by finite differences, in our DFT code, 6 runs (169 atoms): 177 to 271 s each on one H100.", "single points in r²SCAN, HSE06, DD-PBE0, HISS, with the search for lower states, in our DFT code, 4 runs (169 atoms): 41 to 42 s each on one H100.", "single points with the search for lower states, in our DFT code, with no result as it stopped with an error: 2 s on one H100.", "single points in r²SCAN, HSE06, DD-PBE0, HISS, with the search for lower states, in our DFT code (169 atoms): 660 s on 16 vCPUs (AMD EPYC)."]}